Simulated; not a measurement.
{"property": "local vibrational modes of a defect", "host": "wurtzite GaN", "formula": "GaN", "defect": "Cd on a site of Ga paired with an interstitial F", "symbol": "Cd_Ga–F_i", "charge": "-1", "space_group_of_the_host": "P6_3mc", "series": ["Local modes of an interstitial F paired with another defect, in wurtzite GaN", "Local modes of Cd_Ga–F_i in wurtzite GaN, by charge", "Local modes of Cd_Ga–F_i(-1) across hosts"], "method": "Every value is calculated by DFT, and not measured, in the plane-wave PAW program VASP 6.6.1, and is in the meta-GGA r²SCAN unless it's under another method's name. The cell has 72 sites, on the lattice of r²SCAN in our DFT code, with one mean-value k-point, a cutoff of 500 eV and the PAW files Cd_GW, F_GW_new, Ga_d_GW and N_GW_new. Its charge has a uniform background, and its forces no correction for that. Each run began with a rough one in PBEsol, from neutral atoms, whose mismatch in charge can set off a BRMIX warning there. The form and spin that it starts from were the lowest at this charge in HSE06, in a search of many sites, shapes and spins in our DFT code, on an earlier build, in which this charge is stable for some Fermi levels. That leaves out states whose carrier spreads into the host's bands. Such a search misses a lower form in about 4% of cases. r²SCAN relaxed that start, and moved the light atom (F#1) by ±0.02 Å along three axes. The other force constants began as the perfect supercell's in r²SCAN, with guessed springs for new bonds. Those that a local mode needs were then calculated, by further moves along it, until at least 95% of it lay along calculated moves. That analysis is by our own code. To compare methods, the screened hybrid HSE06 and the GGAs PBEsol and RPBE were each set to relax the defect in that cell, and to move it there along the highest of those modes, up to three (only the highest of a degenerate set), allowing for a small change in their shape. All keep that one lattice. Each method's own would change its values. There is no dispersion term, spin–orbit coupling, temperature or zero-point expansion of the lattice.", "lab_check": "For modes of heavier atoms, r²SCAN passed a check against 45 measured lines in semiconductors, with none in an oxide. It found no mode for one. Its harmonic values of the rest were 2.0% off on average and 9% at worst, and its changes between defects in one host were 8% off, with the right sign in 269 of the 270 that were over 3%. HSE06 was about 2% off, and PBEsol and RPBE 3 to 4% too low. Over both H and heavier atoms, 45 isotope shifts were 4.6% off. Most of the measured lines were read in abstracts, reviews and tables, and no mode in a gap of the host's bands was among them.", "known_error": "In 95 defects in oxides, nitrides and other crystals with wide gaps, a cell of about twice this size changed local modes by 0.5% on average and 2.6% at most, but for one that relaxed otherwise. A 2×2×2 k-mesh changed those of about 120 defects by 0.2% on average and 3% at most. Harder PAW files at 950 eV changed 115 defects' modes by 0.5% on average and 7% at most. Moving every atom changed three defects' by at most 0.2%. A mode near a band's edge can count as local in one cell and not in another, and one can be missed if it's weakly localised, above all in a gap, or if it lies mostly on a displaced neighbour. Under 1,000 cm⁻¹ HSE06's values, which come from its forces, are now and then rough. ", "definitions": "A local mode here lies outside the perfect crystal's phonon bands (over 1% above their top, or in a gap and 2.5% clear of them), and has at least 30% of its kinetic energy on the light atoms and their neighbours. The defect's other atoms may have modes of their own, which are given apart, and only where they were calculated and lie over 2% above the bands. The point group is that of the atoms within about 3 Å of the defect, to 0.05 Å. Modes that it makes degenerate are given as one, at their mean, since the cell's shape and its k-points can split them, and can lower the point group too. Wavenumbers are harmonic unless they're called anharmonic, and are for each element's commonest isotope. Whether a mode shows in infrared absorption or Raman scattering isn't calculated. A light atom's force constants and own wavenumbers are with every other atom held, along its three principal axes, and aren't lines of a spectrum. Its quartiles are those of the wavenumbers among which its kinetic energy along that axis is shared once all atoms move. Inside the host's bands these are rough, since they rest mostly on the perfect crystal's force constants, and are no sharp lines. A small v is a vacancy.", "notes": ["PBEsol has no values, as by our test it relaxed to another structure, or put the unpaired electrons elsewhere."], "structure_in_r²SCAN": {"shape": "One F lies between the sites, with 4 Ga at 1.99 to 2.53 Å, 6 N at 2.27 to 2.55 Å and 1 Cd at 2.38 Å. One Cd lies on a 4-fold site of Ga, with 4 N at 2.15 to 2.39 Å and 1 F at 2.38 Å. Those two atoms are 2.38 Å apart.", "point_group": "C1, but within 0.15 Å of Cs", "atoms_Å": {"F#1": "0.000 0.000 0.000", "Ga#2": "-1.543 0.787 -0.985", "Ga#3": "1.664 0.791 -0.901", "Ga#4": "0.051 -1.918 -0.877", "N#5": "-1.930 0.692 0.984", "N#6": "0.064 -2.048 1.112", "N#7": "1.980 0.720 1.017", "Cd#8": "0.125 1.690 1.670", "N#9": "0.062 1.799 -1.617"}, "largest_force_left_eV/Å": 0.009}, "electrons_in_r²SCAN": {"net_spin_μB": 1, "moments_in_the_atoms'_spheres_μB": {"N#5": 0.47}, "least_gap_within_one_spin_at_the_k_point_eV": 0.5, "energies_of_other_net_spins_above_it_unrelaxed_eV": {"3 μB": 3.39}}, "top_of_the_host's_phonon_bands_in_r²SCAN": "742 cm⁻¹, from the force constants of a perfect cell of 156 sites. Those lack the long-range field of the longest longitudinal optical waves, which may lie higher, or in a gap. Without that field a gap among the optical bands can also close, and a mode in it then isn't listed.", "local_modes": [{"r²SCAN_wavenumber_cm⁻¹": 842, "degeneracy": 1, "lies": "13% above the host's phonon bands", "motion": "It's mostly a motion of other atoms, with under a tenth of its kinetic energy on F#1.", "shares_of_its_kinetic_energy": {"N#7": 0.83, "F#1": 0.05}, "moves_for_a_longest_of_1": {"F#1": "-0.19 -0.02 -0.08", "N#5": "0.07 -0.06 -0.05", "N#6": "-0.02 -0.13 0.05", "N#7": "0.73 0.56 0.39"}, "changes_of_bonds_with_those_moves": {"F#1–Ga#2": -0.19, "F#1–Ga#3": 0.13, "F#1–N#5": -0.22, "F#1–N#6": 0.16, "F#1–N#7": 1.16}, "isotopes_in_r²SCAN": [{"change": "¹⁵N in place of ¹⁴N at N#7", "wavenumber_cm⁻¹": 819, "shift_cm⁻¹": -23.1}], "by_method_cm⁻¹": {"r²SCAN": 842, "HSE06": 845, "RPBE": 813}, "methods'_range_as_%_of_their_mean": 3.8}, {"r²SCAN_wavenumber_cm⁻¹": 790, "degeneracy": 1, "lies": "6% above the host's phonon bands", "motion": "It's mostly a motion of other atoms, with under a tenth of its kinetic energy on F#1.", "shares_of_its_kinetic_energy": {"N#6": 0.79, "F#1": 0.06, "N#5": 0.03}, "moves_for_a_longest_of_1": {"F#1": "0.04 0.21 -0.10", "N#5": "-0.13 0.12 0.05", "N#6": "0.05 -0.92 0.38", "N#7": "-0.08 -0.03 -0.06", "N#9": "0.00 -0.05 0.06"}, "changes_of_bonds_with_those_moves": {"F#1–Ga#2": -0.11, "F#1–Ga#3": -0.17, "F#1–Ga#4": 0.15, "F#1–N#5": 0.18, "F#1–N#6": 1.22, "F#1–N#7": -0.15, "F#1–N#9": -0.3}, "isotopes_in_r²SCAN": [{"change": "¹⁵N in place of ¹⁴N at N#6", "wavenumber_cm⁻¹": 771, "shift_cm⁻¹": -19.2}], "by_method_cm⁻¹": {"r²SCAN": 790, "HSE06": 785, "RPBE": 784}, "methods'_range_as_%_of_their_mean": 0.7}, {"r²SCAN_wavenumber_cm⁻¹": 766, "degeneracy": 1, "lies": "3% above the host's phonon bands, but so near them that the longest longitudinal optical waves, which the cell lacks, may reach it", "motion": "It's mostly a motion of other atoms, with under a tenth of its kinetic energy on F#1.", "shares_of_its_kinetic_energy": {"N#5": 0.72, "F#1": 0.03}, "moves_for_a_longest_of_1": {"F#1": "0.17 -0.06 -0.04", "N#5": "-0.70 0.61 0.37", "N#6": "0.04 0.13 -0.06", "N#7": "0.13 0.09 0.02"}, "changes_of_bonds_with_those_moves": {"F#1–Ga#2": 0.15, "F#1–Ga#3": -0.14, "F#1–N#5": 1.12, "F#1–N#6": -0.18}, "isotopes_in_r²SCAN": [{"change": "¹⁵N in place of ¹⁴N at N#5", "no_value": "It then mixes with other modes, or no longer counts as local."}], "by_method_cm⁻¹": {"r²SCAN": 766, "HSE06": 756, "RPBE": 770}, "methods'_range_as_%_of_their_mean": 1.9}, {"r²SCAN_wavenumber_cm⁻¹": 510, "degeneracy": 1, "lies": "in the gap between the host's phonon bands, from 342 to 538 cm⁻¹", "motion": "It's mostly a motion of other atoms, with under a tenth of its kinetic energy on F#1.", "shares_of_its_kinetic_energy": {"N#9": 0.71, "Ga#2": 0.04, "Ga#3": 0.03}, "moves_for_a_longest_of_1": {"F#1": "0.13 0.02 0.02", "Ga#2": "-0.10 -0.01 0.02", "Ga#3": "-0.09 0.02 -0.02", "N#5": "0.01 0.01 -0.12", "N#7": "-0.05 0.05 0.09", "N#9": "1.00 -0.07 0.02"}, "changes_of_bonds_with_those_moves": {"F#1–Ga#2": 0.17, "F#1–Ga#3": -0.15, "F#1–N#7": -0.11}, "isotopes_in_r²SCAN": [{"change": "¹⁵N in place of ¹⁴N at N#9", "wavenumber_cm⁻¹": 498, "shift_cm⁻¹": -12.2}]}, {"r²SCAN_wavenumber_cm⁻¹": 489, "degeneracy": 1, "lies": "in the gap between the host's phonon bands, from 342 to 538 cm⁻¹", "motion": "It's mostly a motion of other atoms, with under a tenth of its kinetic energy on F#1.", "shares_of_its_kinetic_energy": {"N#7": 0.71, "F#1": 0.03, "Cd#8": 0.03, "Ga#3": 0.03}, "moves_for_a_longest_of_1": {"F#1": "-0.12 -0.08 -0.12", "Ga#3": "-0.03 0.02 0.09", "N#7": "0.65 -0.51 -0.56", "Cd#8": "-0.05 0.04 0.04", "N#9": "0.13 -0.01 0.00"}, "changes_of_bonds_with_those_moves": {"F#1–Ga#2": -0.13, "F#1–Ga#4": -0.13, "F#1–N#7": 0.33, "F#1–Cd#8": 0.2}, "isotopes_in_r²SCAN": [{"change": "¹⁵N in place of ¹⁴N at N#7", "wavenumber_cm⁻¹": 477, "shift_cm⁻¹": -12.0}]}, {"r²SCAN_wavenumber_cm⁻¹": 429, "degeneracy": 1, "lies": "in the gap between the host's phonon bands, from 342 to 538 cm⁻¹", "shares_of_its_kinetic_energy": {"F#1": 0.56, "N#5": 0.25, "N#7": 0.03, "N#9": 0.03}, "moves_for_a_longest_of_1": {"F#1": "0.99 -0.15 0.08", "Ga#2": "-0.03 0.02 0.03", "N#5": "-0.33 -0.29 -0.63", "N#6": "-0.06 -0.03 0.05", "N#7": "0.23 -0.06 0.05", "N#9": "-0.24 -0.03 0.04"}, "changes_of_bonds_with_those_moves": {"F#1–Ga#2": 0.88, "F#1–Ga#3": -0.72, "F#1–Ga#4": -0.12, "F#1–N#5": 0.76, "F#1–N#6": -0.15, "F#1–N#7": -0.62}, "direction_of_F#1's_move": "85° from the c axis", "isotopes_in_r²SCAN": [{"change": "¹⁵N in place of ¹⁴N at N#5", "wavenumber_cm⁻¹": 426, "shift_cm⁻¹": -3.2}]}, {"r²SCAN_wavenumber_cm⁻¹": 398, "degeneracy": 1, "lies": "in the gap between the host's phonon bands, from 342 to 538 cm⁻¹", "shares_of_its_kinetic_energy": {"N#5": 0.4, "F#1": 0.32, "Ga#2": 0.1, "N#7": 0.02}, "moves_for_a_longest_of_1": {"F#1": "0.30 -0.11 0.70", "Ga#2": "-0.12 0.02 -0.19", "Ga#3": "0.04 0.04 -0.04", "Ga#4": "-0.01 -0.04 -0.05", "N#5": "0.75 0.54 0.38", "N#6": "0.00 -0.12 0.02", "N#7": "0.21 -0.06 -0.05", "N#9": "-0.09 -0.14 0.08"}, "changes_of_bonds_with_those_moves": {"F#1–Ga#2": 0.82, "F#1–Ga#3": 0.18, "F#1–Ga#4": 0.24, "F#1–N#5": -0.32, "F#1–N#6": -0.33, "F#1–N#7": -0.38, "F#1–Cd#8": -0.43, "F#1–N#9": 0.39}, "direction_of_F#1's_move": "25° from the c axis", "isotopes_in_r²SCAN": [{"change": "¹⁵N in place of ¹⁴N at N#5", "wavenumber_cm⁻¹": 392, "shift_cm⁻¹": -5.4}]}, {"r²SCAN_wavenumber_cm⁻¹": 376, "degeneracy": 1, "lies": "in the gap between the host's phonon bands, from 342 to 538 cm⁻¹", "shares_of_its_kinetic_energy": {"F#1": 0.65, "N#5": 0.07, "N#9": 0.04, "Ga#3": 0.03, "N#6": 0.02}, "moves_for_a_longest_of_1": {"F#1": "-0.33 -0.90 0.27", "Ga#2": "-0.02 0.08 0.01", "Ga#3": "0.07 0.06 -0.06", "N#5": "-0.29 -0.14 -0.22", "N#6": "0.03 -0.14 0.18", "N#7": "-0.12 0.07 -0.06", "N#9": "0.05 -0.19 0.20"}, "changes_of_bonds_with_those_moves": {"F#1–Ga#2": 0.27, "F#1–Ga#3": 0.84, "F#1–Ga#4": -0.66, "F#1–N#6": -0.71, "F#1–N#7": 0.33, "F#1–Cd#8": 0.49, "F#1–N#9": 0.59}, "direction_of_F#1's_move": "74° from the c axis"}], "light_atoms_in_r²SCAN": [{"atom": "F#1", "neighbours_Å": {"Ga#2": 1.992, "Ga#3": 2.051, "Ga#4": 2.11, "N#5": 2.274, "N#6": 2.331, "N#7": 2.34, "Cd#8": 2.379, "N#9": 2.42}, "principal_axes": [{"axis": "-0.95 0.08 -0.32", "force_constant_eV/Å²": 15.7, "own_wavenumber_cm⁻¹": 473, "quartiles_cm⁻¹": [400, 430, 430]}, {"axis": "-0.22 -0.86 0.46", "force_constant_eV/Å²": 13.1, "own_wavenumber_cm⁻¹": 433, "quartiles_cm⁻¹": [380, 380, 380]}, {"axis": "-0.24 0.50 0.83", "force_constant_eV/Å²": 7.66, "own_wavenumber_cm⁻¹": 331, "quartiles_cm⁻¹": [220, 280, 340]}]}], "bonds_by_method_Å": {"mean from F#1 to Ga#2 and Ga#3": {"r²SCAN": 2.022, "HSE06": 2.034, "RPBE": 2.034}}, "host_crystal": {"primitive_cell_Å": ["3.1839 0.0000 0.0000", "-1.5920 2.7574 0.0000", "0.0000 0.0000 5.1846"], "supercell_matrices": {"72 sites": [[-2, 1, 1], [2, -1, 1], [3, 3, 1]]}}, "run_times": ["r²SCAN relaxation, force constants and local modes, in VASP, in the small cell (73 atoms): 9,716 s on 16 vCPUs (AMD EPYC).", "HSE06 relaxation and displacements, in VASP, in the small cell (73 atoms): 7,100 s on 32 vCPUs (AMD EPYC).", "PBEsol relaxation and displacements, in VASP, in the small cell (73 atoms): 2,117 s on 16 vCPUs (Intel Xeon).", "RPBE relaxation and displacements, in VASP, in the small cell (73 atoms): 1,877 s on 16 vCPUs (AMD EPYC).", "r²SCAN single point at another spin, in VASP, in the small cell (73 atoms): 170 s on 16 vCPUs (AMD EPYC)."]}